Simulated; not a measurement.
{"formula": "SBr4", "space_group": "Ama2", "property": "band gap", "method": {"name": "HSE06, without phonons or spin–orbit coupling, but for the values that name the coupling", "program": "dft", "known_error": "In our tests on 150 semiconductors to which it gave 1 to 4 eV, HSE06 missed the measured gap by 0.3 eV on average, and was up to about 1 eV too narrow in ionic ones."}, "notes": ["In our tests on 16 gaps under 4 eV, HSE06 with the coupling was 0.2 eV narrower than measured on average, and it can be 1 eV narrower in an ionic crystal.", "Coordinates of k are in the reciprocal axes of the conventional cell."], "caution": "The crystal's structure or ground state is in some doubt; see the notes after the results.", "structure": {"cell": {"a": 8.487, "b": 16.45, "c": 4.405}, "sites": [["S", "4b", 0.25, 0.1362, 0], ["Br", "4b", 0.25, 0.0051, 0.141], ["Br", "4b", 0.25, 0.3396, 0.867], ["Br", "8c", 0.0317, 0.1447, 0.703]], "relaxed_in": "r²SCAN+rVV10", "starting_structure": "a guess, made by putting other elements into another crystal's structure, and relaxing or resizing it with learned potentials"}, "values": {"band_gap_eV": 2.64, "gap_type": "indirect", "valence_top_at": "zone-boundary point k = (0.5, 0.5, 0.5)", "conduction_bottom_at": "zone-boundary point k = (0, 1, 0)", "least_direct_gap_eV": 2.84, "least_direct_gap_at": "zone-boundary point k = (0, 1, 0)", "band_gap_with_spin_orbit_eV": 2.57}, "ground_state": {"method": "r²SCAN+rVV10", "program": "dft", "energy_above_hull_meV_per_atom": 0, "band_gap_eV": 2.0, "magnetic_order": "none"}, "notes_on_the_results": {"notes": ["The gap with spin–orbit coupling is HSE06's, less the 0.07 eV that the coupling takes from the gap in r²SCAN on this structure.", "The remaining notes are on the crystal's structure and ground state.", "The crystal's relaxation began in space group Pm with 10 atoms in the primitive cell, and ended within 0.03 Å of the higher symmetry of space group Ama2.", "Learned potentials relaxed some other structures of this formula and put them higher, and DFT didn't calculate them, so one may still be lower."]}, "run_times": {"this_property": ["HSE06 single point with band energies (10 atoms, 45 k-points, bands at 10 k-points): 24 s on 16 vCPUs (Intel Xeon).", "r²SCAN single point, 2 runs (10 atoms): 12 s (45 k-points) and 27 s (144 k-points) on 4 vCPUs (Intel Xeon).", "r²SCAN single point with band energies (10 atoms, 45 k-points, bands at 90 k-points): 9 s on 16 vCPUs (Intel Xeon).", "r²SCAN single point with band energies, 2 runs (10 atoms, 45 k-points): 6 s (bands at 20 k-points) and 17 s (bands at 44 k-points) on 4 vCPUs (AMD EPYC).", "r²SCAN+SOC single point with band energies (10 atoms, 45 k-points, with a search for the band edges over many further k-points): 67 s on 16 vCPUs (Intel Xeon).", "Together these used 31 vCPU-minutes.", "Of these, the runs added for a study of the band edges with spin–orbit coupling (methods run: r²SCAN, r²SCAN+SOC) used 24 vCPU-minutes.", "A calculation may also rest on runs that weren't added for it."]}}